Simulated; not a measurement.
{"material": "P-4m2 AlGaAs₂(112) [zincblende (110)] on F-43m CdTe(110)", "family": "junctions of semiconductors and insulators", "design": {"substrate": "CdTe", "film": "AlGaAs2", "fit": 1}, "method": "One abrupt interface between two stoichiometric slabs in vacuum, at 0 K, with the film strained to the substrate. Indices are on the axes of each space group's standard setting. Each crystal was relaxed beforehand in r²SCAN+rVV10 in VASP. The learned potential PET-MAD ranked its faces and endings, and with D3 chose the arrangement, and but for magnetic metals and some other magnets set the film's thinning and inner displacements and each slab's far face, which DFT holds as they are. r²SCAN+rVV10 in our DFT code (PAW, 480 eV, dipole correction) relaxed up to 6 Å on each side of the interface, and the same atoms of each slab alone, for up to three pairs of endings. The values are those of the pair with the highest work of separation less the cost of its two cuts, which is the potential's less what the bare slabs gain in DFT. Band edges are those of the unstrained bulk crystals in HSE06, plus any spin–orbit shift from r²SCAN in VASP, lined up by the atoms' potentials in each slab's middle, and followed to the interface along any field there.", "check_against_measurements": {"summary": "The valence offsets were compared with published measurements on 103 pairs, whatever face was measured, and the conduction offsets on 40, many of them derived from measured gaps. They were 0.91 and 0.93 eV off (root mean square). Half of the valence offsets were within 0.38 eV, but 19 missed by over 1 eV, and the worst by 3.9 eV. Sorted afterwards, those with a face that is said to be made neutral by a partly filled plane, or with a warning of a field, did no better than predicting no change, and those with a gap of over 6 eV were about 1.2 eV off. The work and the dipole are unchecked. About a fifth of the library was added after this comparison: most of its magnets, ordered alloys and semimetals, every crystal of over 24 atoms, and those with Pr, Nd or a noble gas.", "properties": {"valence offset": {"bar": "missed, with a mean error in a change of 0.92 eV, against a bar of 0.35 and 1.76 for predicting no change", "least_change_taken_as_resolved": "0.95 eV"}, "conduction offset": {"bar": "missed, with a mean error in a change of 0.70 eV, against a bar of 0.35 and 1.42 for predicting no change", "least_change_taken_as_resolved": "0.95 eV"}}}, "known_limit": "Our DFT code often warns that a k-mesh, which is shifted off Γ, lacks the crystal's symmetry. For 107 bulk crystals with that warning, the HSE06 gaps were within 0.1 eV of VASP's. Its effect on the slabs is untested.", "warnings": ["AlGaAs₂ is a small ordered cell, which stands for a crystal whose mixed atoms are usually disordered. Its gap and band edges may differ from a random one's by a few tenths of an eV.", "Nothing tests how far the two crystals would react in time, or whether this interface could be grown. Other faces, endings or oxygen contents can give very different values."], "substrate": {"formula": "CdTe", "space_group": "F-43m", "lattice_lengths_A": [6.527, 6.527, 6.527], "face": "(110)", "cells_in_the_ending": 1, "outer_planes_before_relaxing": "CdTe, CdTe at 2.3 Å", "on_the_relaxed_bare_face": "each element's outermost atom lies at a depth of 0.0 Å for Te and 0.8 Å for Cd", "hse06_gap_eV": 1.29, "r2scan_rvv10_gap_without_spin_orbit_coupling_eV": 1.17, "spin_orbit_coupling_included": true, "bare_ionisation_energy_eV": 5.45, "bare_electron_affinity_eV": 4.16}, "film": {"formula": "AlGaAs2", "space_group": "P-4m2", "lattice_lengths_A": [3.996, 3.996, 5.672], "face": "(112)", "cells_in_the_ending": 1, "outer_planes_before_relaxing": "AlGaAs₂, AlGaAs₂ at 2.0 Å", "on_the_relaxed_bare_face": "each element's outermost atom lies at a depth of 0.0 Å for As, 0.7 Å for Ga and 0.7 Å for Al", "note": "The lattice lengths are the unstrained crystal's, and the bare levels the strained film's.", "hse06_gap_eV": 1.75, "r2scan_rvv10_gap_without_spin_orbit_coupling_eV": 1.46, "spin_orbit_coupling_included": true, "bare_ionisation_energy_eV": 5.46, "bare_electron_affinity_eV": 3.71}, "fit": "2 cells of AlGaAs₂(112) on 3 of CdTe(110), with [11-1] along [1-1-2], in 90.4 Å² and 148 atoms; the film is strained by +0.0% and −0.2% in the plane and +0.1% along its normal", "values": {"valence_offset_eV": 0.19, "conduction_offset_eV": 0.65, "work_of_separation_J_per_m2": 0.44, "shortest_distance_across_A": 2.54, "interface_dipole_eV": 0.21, "alignment": "staggered (type II), with the lower conduction edge in CdTe and the higher valence edge in AlGaAs₂"}, "standard_errors": {}, "definitions": {"valence_offset_eV": "The film's valence edge less the substrate's.", "conduction_offset_eV": "The film's conduction edge less the substrate's.", "work_of_separation_J_per_m2": "The energy to part the interface into two relaxed slabs, with the film still strained.", "shortest_distance_across_A": "The shortest distance between an atom of the substrate and one of the film.", "interface_dipole_eV": "How far joining raises the film's levels against the substrate's, from where a common vacuum level puts them."}, "search": ["the learned potential PET-MAD, with D3's dispersion, relaxed 32 placings, and has a work of separation of 0.44 J/m² for this one", "CdTe ends, before relaxing and in one cell of its face, in CdTe, CdTe at 2.3 Å", "AlGaAs₂ ends, before relaxing and in one cell of its face, in AlGaAs₂, AlGaAs₂ at 2.0 Å", "AlGaAs₂'s indices are on its ordered cell's axes, and its (112) is the (110) face of its parent zincblende"], "other_endings": [], "bonding": "shortest distance across 2.54 Å (Ga–Cd, the film's atom first); contacts within 1.17 times their covalent radii and 0.7 Å of both atoms' shortest: Ga–Cd 1.1 per nm² at 2.54 Å, As–Cd 2.2 per nm² at 2.59–2.68 Å, As–Te 1.1 per nm² at 2.62 Å, Al–Te 1.1 per nm² at 2.68 Å, Ga–Te 1.1 per nm² at 2.71 Å", "structure": {"cell_A": [[4.615, 6.527, 0.0], [-9.23, 6.527, 0.0], [0.0, 0.0, 57.6]], "symbols": "Cd Te Cd Te Cd Te Cd Te Cd Te Cd Te Cd Te Cd Te Cd Te Cd Te Cd Te Cd Te Cd Te Cd Te Cd Te Cd Te Cd Te Cd Te Cd Te Cd Te Cd Te Cd Te Cd Te Cd Te Cd Te Cd Te Cd Te Cd Te Cd Te Cd Te As Ga Al As As Ga Al As As Ga Al As As Ga Al As As Ga Al As As Ga Al As As Ga Al As As Ga Al As As Ga Al As As Ga Al As As Ga Al As As Ga Al As As Ga Al As As Ga Al As As Ga Al As As Ga Al As As Ga Al As As Ga Al As As Ga Al As As Ga Al As As Ga Al As As Ga Al As", "substrate_atoms": 60, "positions_from_the_learned_potential_A": [[-2.31, 10.26, 7.88], [-4.62, 11.57, 7.07], [-4.62, 6.46, 9.49], [-2.31, 8.11, 9.62], [-2.31, 9.79, 11.88], [-4.62, 11.42, 11.88], [-4.62, 13.05, 14.19], [-2.31, 8.16, 14.19], [-2.31, 9.79, 16.5], [-4.62, 11.42, 16.5], [-4.62, 6.53, 18.8], [-2.31, 8.16, 18.8], [-2.31, 9.79, 21.11], [-4.62, 11.42, 21.11], [-4.62, 6.53, 23.42], [-2.31, 8.16, 23.42], [-2.41, 9.93, 25.69], [-4.6, 11.68, 25.91], [-4.42, 6.15, 28.05], [-2.29, 8.02, 27.83], [2.3, 3.73, 7.88], [-0.0, 5.04, 7.07], [-4.62, 12.99, 9.49], [-6.93, 8.11, 9.62], [2.31, 3.26, 11.88], [0.0, 4.9, 11.88], [0.0, 6.53, 14.19], [-6.92, 8.16, 14.19], [2.31, 3.26, 16.5], [0.0, 4.9, 16.5], [0.0, 0.0, 18.8], [-6.92, 8.16, 18.8], [-6.92, 9.79, 21.11], [0.0, 4.9, 21.11], [0.0, 0.0, 23.42], [-6.92, 8.16, 23.42], [-6.71, 9.86, 25.65], [0.04, 4.68, 25.6], [-0.14, 0.7, 27.98], [-6.53, 8.0, 27.78], [-2.31, 3.73, 7.88], [-4.62, 5.04, 7.07], [-0.0, 6.46, 9.49], [2.3, 8.11, 9.62], [-2.31, 3.26, 11.88], [-4.62, 4.9, 11.88], [-4.62, 6.53, 14.19], [2.31, 8.16, 14.19], [-2.31, 3.26, 16.5], [-4.62, 4.9, 16.5], [0.0, 6.53, 18.8], [2.31, 8.16, 18.8], [-2.31, 3.26, 21.11], [-4.62, 4.9, 21.11], [0.0, 6.53, 23.42], [2.31, 8.16, 23.42], [-2.36, 3.22, 25.71], [-4.62, 4.83, 25.62], [0.0, 5.62, 28.2], [1.75, 8.02, 27.91], [-1.85, 8.16, 50.53], [-4.35, 12.36, 49.84], [-6.64, 9.11, 49.86], [-4.14, 4.88, 50.52], [-5.15, 8.04, 48.29], [-2.84, 8.85, 48.37], [-5.14, 5.6, 48.4], [-2.84, 11.31, 48.27], [-4.03, 4.8, 46.32], [-6.33, 8.87, 46.28], [-4.0, 12.13, 46.27], [-1.71, 8.07, 46.3], [-2.85, 11.3, 44.29], [-5.15, 5.6, 44.29], [-2.85, 8.86, 44.29], [-5.16, 8.05, 44.29], [-1.69, 8.05, 42.29], [-3.99, 12.13, 42.29], [-6.3, 8.86, 42.29], [-4.0, 4.79, 42.29], [-5.15, 8.05, 40.29], [-2.84, 8.87, 40.29], [-5.14, 5.61, 40.28], [-2.84, 11.32, 40.28], [-3.99, 4.8, 38.28], [-6.29, 8.88, 38.28], [-3.99, 12.14, 38.28], [-1.68, 8.07, 38.28], [-2.83, 11.33, 36.28], [-5.13, 5.62, 36.28], [-2.83, 8.88, 36.27], [-5.14, 8.07, 36.27], [-1.73, 8.07, 34.25], [-3.96, 12.14, 34.3], [-6.26, 8.88, 34.24], [-4.0, 4.81, 34.26], [-5.17, 8.07, 32.16], [-2.88, 8.89, 32.21], [-5.04, 5.63, 32.2], [-2.75, 11.31, 32.29], [-3.83, 4.88, 30.23], [-6.54, 8.97, 30.3], [-4.39, 12.28, 30.86], [-1.51, 8.03, 30.34], [2.77, 4.9, 50.53], [0.27, 9.1, 49.84], [-2.03, 5.85, 49.86], [0.48, 1.62, 50.52], [-0.54, 4.78, 48.29], [1.78, 5.59, 48.37], [-0.52, 2.33, 48.4], [1.78, 8.05, 48.27], [0.59, 1.53, 46.32], [-1.71, 5.61, 46.28], [0.61, 8.87, 46.27], [2.91, 4.8, 46.3], [1.77, 8.04, 44.29], [-0.54, 2.33, 44.29], [1.77, 5.59, 44.29], [-0.54, 4.79, 44.29], [2.93, 4.78, 42.29], [0.62, 8.87, 42.29], [-1.69, 5.6, 42.29], [0.62, 1.53, 42.29], [-0.53, 4.79, 40.29], [1.78, 5.61, 40.29], [-0.53, 2.34, 40.28], [1.78, 8.06, 40.28], [0.63, 1.53, 38.28], [-1.68, 5.62, 38.28], [0.63, 8.88, 38.28], [2.93, 4.8, 38.28], [1.79, 8.06, 36.28], [-0.52, 2.36, 36.28], [1.79, 5.62, 36.27], [-0.52, 4.81, 36.27], [2.96, 4.8, 34.27], [0.58, 8.88, 34.28], [-1.7, 5.63, 34.31], [0.66, 1.53, 34.31], [-0.48, 4.78, 32.4], [1.82, 5.58, 32.23], [-0.65, 2.37, 32.45], [1.71, 8.05, 32.27], [0.42, 1.58, 30.46], [-1.44, 5.51, 30.31], [0.76, 8.98, 30.2], [2.76, 4.87, 30.05]], "relaxed_positions_A": [[-2.31, 10.26, 7.88], [-4.62, 11.57, 7.07], [-4.62, 6.46, 9.49], [-2.31, 8.11, 9.62], [-2.31, 9.79, 11.88], [-4.62, 11.42, 11.88], [-4.62, 13.05, 14.19], [-2.31, 8.16, 14.19], [-2.31, 9.79, 16.5], [-4.62, 11.42, 16.5], [-4.62, 6.53, 18.8], [-2.31, 8.16, 18.8], [-2.31, 9.79, 21.11], [-4.62, 11.42, 21.11], [-4.62, 6.53, 23.42], [-2.31, 8.16, 23.42], [-2.4, 9.93, 25.7], [-4.6, 11.69, 25.9], [-4.43, 6.16, 28.06], [-2.3, 8.03, 27.85], [2.3, 3.73, 7.88], [-0.0, 5.04, 7.07], [-4.62, 12.99, 9.49], [-6.93, 8.11, 9.62], [2.31, 3.26, 11.88], [0.0, 4.9, 11.88], [0.0, 6.53, 14.19], [-6.92, 8.16, 14.19], [2.31, 3.26, 16.5], [0.0, 4.9, 16.5], [0.0, 0.0, 18.8], [-6.92, 8.16, 18.8], [-6.92, 9.79, 21.11], [0.0, 4.9, 21.11], [0.0, 0.0, 23.42], [-6.92, 8.16, 23.42], [-6.7, 9.86, 25.65], [0.04, 4.66, 25.57], [-0.13, 0.74, 27.94], [-6.53, 8.02, 27.78], [-2.31, 3.73, 7.88], [-4.62, 5.04, 7.07], [-0.0, 6.46, 9.49], [2.3, 8.11, 9.62], [-2.31, 3.26, 11.88], [-4.62, 4.9, 11.88], [-4.62, 6.53, 14.19], [2.31, 8.16, 14.19], [-2.31, 3.26, 16.5], [-4.62, 4.9, 16.5], [0.0, 6.53, 18.8], [2.31, 8.16, 18.8], [-2.31, 3.26, 21.11], [-4.62, 4.9, 21.11], [0.0, 6.53, 23.42], [2.31, 8.16, 23.42], [-2.37, 3.21, 25.73], [-4.62, 4.83, 25.62], [0.03, 5.57, 28.2], [1.75, 8.0, 27.9], [-1.85, 8.16, 50.55], [-4.35, 12.36, 49.86], [-6.65, 9.11, 49.88], [-4.14, 4.88, 50.54], [-5.15, 8.04, 48.3], [-2.84, 8.85, 48.39], [-5.14, 5.6, 48.41], [-2.84, 11.31, 48.29], [-4.03, 4.8, 46.34], [-6.33, 8.87, 46.3], [-4.01, 12.13, 46.29], [-1.71, 8.07, 46.32], [-2.85, 11.3, 44.31], [-5.15, 5.6, 44.31], [-2.85, 8.86, 44.31], [-5.16, 8.05, 44.31], [-1.69, 8.05, 42.31], [-4.0, 12.13, 42.31], [-6.3, 8.86, 42.3], [-4.0, 4.79, 42.3], [-5.15, 8.05, 40.3], [-2.84, 8.87, 40.3], [-5.15, 5.61, 40.3], [-2.84, 11.32, 40.3], [-3.99, 4.8, 38.3], [-6.29, 8.88, 38.3], [-3.99, 12.14, 38.3], [-1.68, 8.07, 38.3], [-2.83, 11.33, 36.29], [-5.14, 5.62, 36.29], [-2.83, 8.88, 36.29], [-5.14, 8.07, 36.29], [-1.73, 8.07, 34.26], [-3.97, 12.14, 34.31], [-6.26, 8.88, 34.25], [-4.0, 4.81, 34.28], [-5.17, 8.07, 32.17], [-2.88, 8.89, 32.22], [-5.05, 5.63, 32.21], [-2.76, 11.31, 32.3], [-3.84, 4.86, 30.23], [-6.55, 8.97, 30.32], [-4.4, 12.28, 30.87], [-1.51, 8.02, 30.35], [2.76, 4.9, 50.55], [0.27, 9.1, 49.86], [-2.03, 5.85, 49.88], [0.48, 1.61, 50.54], [-0.54, 4.78, 48.3], [1.77, 5.59, 48.39], [-0.52, 2.33, 48.41], [1.78, 8.05, 48.29], [0.58, 1.53, 46.34], [-1.71, 5.61, 46.3], [0.61, 8.87, 46.29], [2.91, 4.8, 46.32], [1.77, 8.04, 44.31], [-0.54, 2.33, 44.31], [1.77, 5.59, 44.31], [-0.54, 4.78, 44.31], [2.92, 4.78, 42.31], [0.62, 8.87, 42.31], [-1.69, 5.6, 42.3], [0.62, 1.53, 42.3], [-0.53, 4.79, 40.3], [1.78, 5.61, 40.3], [-0.53, 2.34, 40.3], [1.77, 8.06, 40.3], [0.62, 1.53, 38.3], [-1.68, 5.62, 38.3], [0.63, 8.88, 38.3], [2.93, 4.8, 38.3], [1.78, 8.06, 36.29], [-0.52, 2.36, 36.29], [1.78, 5.62, 36.29], [-0.53, 4.81, 36.29], [2.96, 4.8, 34.28], [0.58, 8.88, 34.3], [-1.7, 5.63, 34.32], [0.65, 1.53, 34.33], [-0.49, 4.78, 32.4], [1.81, 5.58, 32.24], [-0.65, 2.36, 32.44], [1.7, 8.05, 32.29], [0.41, 1.57, 30.44], [-1.44, 5.49, 30.28], [0.77, 8.97, 30.2], [2.74, 4.87, 30.06]], "largest_force_eV_per_A": 0.024}, "run_times": ["structure search with the learned potential PET-MAD and D3 (148 atoms): 263 s on 16 vCPUs (AMD EPYC).", "r²SCAN+rVV10 potentials and edges of a bulk crystal in our DFT code, 2 runs (2 to 4 atoms): 4 to 7 s each on 16 vCPUs (AMD EPYC, Intel Xeon).", "HSE06 band edges of a bulk crystal in our DFT code, 2 runs (2 to 4 atoms): 9 s each on 16 vCPUs (AMD EPYC).", "r²SCAN+rVV10 relaxation of a slab in our DFT code, 3 runs (60 to 148 atoms): 39 to 298 s each on 16 vCPUs (AMD EPYC).", "r²SCAN+rVV10 single point of a slab in our DFT code, 3 runs (60 to 148 atoms): 76 to 364 s each on 16 vCPUs (AMD EPYC, Intel Xeon)."]}